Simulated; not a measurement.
{"series": "The 180° wall on (21-30), an IDB* with a kink every 2½ cells, whose step moves those kinks, in AlN alloyed with B, in arrangement 1", "what_changes": "the share of its Al that is replaced", "about": "These values are gathered from the members' own records, and the series may have further members that aren't given here. A pair of members is compared in the methods that have both. The methods disagree on it if two put it in opposite orders, each by more than any stated margin, and it's otherwise too close to tell if one is within that margin. Signs are counted likewise. A percentage is null where the mean size is within the margin. Agreement between methods doesn't show that they're right.", "quantities": [{"quantity": "the wall's energy, in mJ/m²", "methods_and_checks": ["Plane-wave PAW DFT at 0 K in the DFT code. The structures are r²SCAN+rVV10's, and the other methods are single points on those, scaled to their own lattices. No directly measured wall energy was found to check these against."], "members": [{"member": "4.6%", "r²SCAN+rVV10": 260.0, "r²SCAN": 244.0, "PBEsol": 259.0, "LDA": 275.0, "HSE06": 249.0}, {"member": "8.3%", "r²SCAN+rVV10": 273.0, "r²SCAN": 252.0, "PBEsol": 281.0, "LDA": 303.0, "HSE06": 263.0}, {"member": "13.0%", "r²SCAN+rVV10": 279.0, "r²SCAN": 253.0, "PBEsol": 298.0, "LDA": 329.0, "HSE06": 268.0}, {"member": "16.7%", "r²SCAN+rVV10": 310.0, "r²SCAN": 290.0, "PBEsol": 315.0, "LDA": 339.0, "HSE06": 300.0}, {"member": "20.4%", "r²SCAN": 237.0, "PBEsol": 272.0, "LDA": 300.0, "HSE06": 246.0}]}]}